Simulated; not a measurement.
{"material": "Fd-3m Si(110) on P-3m1 HfS₂(0001)", "family": "junctions of semiconductors and insulators", "design": {"substrate": "HfS2", "film": "Si", "fit": 1}, "method": "One abrupt interface between two stoichiometric slabs in vacuum, at 0 K, with the film strained to the substrate. Indices are on the axes of each space group's standard setting. Each crystal was relaxed beforehand in r²SCAN+rVV10 in VASP. The learned potential PET-MAD ranked its faces and endings, and with D3 chose the arrangement, and but for magnetic metals and some other magnets set the film's thinning and inner displacements and each slab's far face, which DFT holds as they are. r²SCAN+rVV10 in our DFT code (PAW, 480 eV, dipole correction) relaxed up to 6 Å on each side of the interface, and the same atoms of each slab alone, for up to three pairs of endings. The values are those of the pair with the highest work of separation less the cost of its two cuts, which is the potential's less what the bare slabs gain in DFT. Band edges are those of the unstrained bulk crystals in HSE06, plus any spin–orbit shift from r²SCAN in VASP, lined up by the atoms' potentials in each slab's middle, and followed to the interface along any field there.", "check_against_measurements": {"summary": "The valence offsets were compared with published measurements on 103 pairs, whatever face was measured, and the conduction offsets on 40, many of them derived from measured gaps. They were 0.91 and 0.93 eV off (root mean square). Half of the valence offsets were within 0.38 eV, but 19 missed by over 1 eV, and the worst by 3.9 eV. Sorted afterwards, those with a face that is said to be made neutral by a partly filled plane, or with a warning of a field, did no better than predicting no change, and those with a gap of over 6 eV were about 1.2 eV off. The work and the dipole are unchecked. About a fifth of the library was added after this comparison: most of its magnets, ordered alloys and semimetals, every crystal of over 24 atoms, and those with Pr, Nd or a noble gas.", "properties": {"valence offset": {"bar": "missed, with a mean error in a change of 0.92 eV, against a bar of 0.35 and 1.76 for predicting no change", "least_change_taken_as_resolved": "0.95 eV"}, "conduction offset": {"bar": "missed, with a mean error in a change of 0.70 eV, against a bar of 0.35 and 1.42 for predicting no change", "least_change_taken_as_resolved": "0.95 eV"}}}, "known_limit": "Our DFT code often warns that a k-mesh, which is shifted off Γ, lacks the crystal's symmetry. For 107 bulk crystals with that warning, the HSE06 gaps were within 0.1 eV of VASP's. Its effect on the slabs is untested.", "warnings": ["Nothing tests how far the two crystals would react in time, or whether this interface could be grown. Other faces, endings or oxygen contents can give very different values."], "caution": "Some of these results are doubtful; see the notes after them.", "substrate": {"formula": "HfS2", "space_group": "P-3m1", "lattice_lengths_A": [3.63, 3.63, 5.885], "face": "(0001)", "cells_in_the_ending": 1, "outer_planes_before_relaxing": "S, Hf at 1.4 Å, S at 2.9 Å", "on_the_relaxed_bare_face": "each element's outermost atom lies at a depth of 0.0 Å for S and 1.4 Å for Hf", "hse06_gap_eV": 1.85, "r2scan_rvv10_gap_without_spin_orbit_coupling_eV": 1.33, "spin_orbit_coupling_included": true, "bare_ionisation_energy_eV": 6.81, "bare_electron_affinity_eV": 4.96}, "film": {"formula": "Si", "space_group": "Fd-3m", "lattice_lengths_A": [5.431, 5.431, 5.431], "face": "(110)", "cells_in_the_ending": 1, "outer_planes_before_relaxing": "Si₂, Si₂ at 1.9 Å", "note": "The lattice lengths are the unstrained crystal's, and the bare levels the strained film's.", "hse06_gap_eV": 1.12, "r2scan_rvv10_gap_without_spin_orbit_coupling_eV": 0.72, "spin_orbit_coupling_included": false, "bare_ionisation_energy_eV": 5.53, "bare_electron_affinity_eV": 4.41}, "fit": "6 cells of Si(110) on 11 of HfS₂(0001), with [1-1-1] along [5-4-10], in 125.5 Å² and 288 atoms; the film is strained by +3.4% and −3.0% in the plane and −0.3% along its normal", "values": {"valence_offset_eV": 0.81, "conduction_offset_eV": 0.08, "work_of_separation_J_per_m2": 0.36, "shortest_distance_across_A": 2.22, "interface_dipole_eV": -0.47, "alignment": "between types I and II, as the two conduction edges are nearly level"}, "standard_errors": {}, "definitions": {"valence_offset_eV": "The film's valence edge less the substrate's.", "conduction_offset_eV": "The film's conduction edge less the substrate's.", "work_of_separation_J_per_m2": "The energy to part the interface into two relaxed slabs, with the film still strained.", "shortest_distance_across_A": "The shortest distance between an atom of the substrate and one of the film.", "interface_dipole_eV": "How far joining raises the film's levels against the substrate's, from where a common vacuum level puts them."}, "search": ["the learned potential PET-MAD, with D3's dispersion, relaxed 32 placings, and has a work of separation of 0.52 J/m² for this one", "HfS₂ ends, before relaxing and in one cell of its face, in S, Hf at 1.4 Å, S at 2.9 Å", "Si ends, before relaxing and in one cell of its face, in Si₂, Si₂ at 1.9 Å", "the far face of Si, away from the interface, is capped with hydrogen, which the count of atoms includes"], "other_endings": [], "bonding": "shortest distance across 2.22 Å (Si–S, the film's atom first); contacts within 1.17 times their covalent radii and 0.7 Å of both atoms' shortest: Si–S 6.4 per nm² at 2.22–2.38 Å, Si–Hf 2.4 per nm² at 2.79–3.00 Å", "structure": {"cell_A": [[-1.815, 9.431, 0.0], [-12.704, -3.144, 0.0], [0.0, 0.0, 60.48]], "symbols": "S Hf S S Hf S S Hf S S Hf S S Hf S S Hf S S Hf S S Hf S S Hf S S Hf S S Hf S S Hf S S Hf S S Hf S S Hf S S Hf S S Hf S S Hf S S Hf S S Hf S S Hf S S Hf S S Hf S S Hf S S Hf S S Hf S S Hf S S Hf S S Hf S S Hf S S Hf S S Hf S S Hf S S Hf S S Hf S S Hf S S Hf S S Hf S S Hf S S Hf S S Hf S S Hf S S Hf S S Hf S Si Si Si Si Si Si Si Si Si Si Si Si Si Si Si Si Si Si Si Si Si Si Si Si H H Si Si Si Si Si Si Si Si Si Si Si Si Si Si Si Si Si Si Si Si Si Si Si Si H H Si Si Si Si Si Si Si Si Si Si Si Si Si Si Si Si Si Si Si Si Si Si Si Si H H Si Si Si Si Si Si Si Si Si Si Si Si Si Si Si Si Si Si Si Si Si Si Si Si H H Si Si Si Si Si Si Si Si Si Si Si Si Si Si Si Si Si Si Si Si Si Si Si Si H H Si Si Si Si Si Si Si Si Si Si Si Si Si Si Si Si Si Si Si Si Si Si Si Si H H", "substrate_atoms": 132, "positions_from_the_learned_potential_A": [[-9.08, 1.04, 7.87], [-10.89, -0.01, 9.31], [-10.89, 2.09, 10.74], [-9.07, 1.05, 13.75], [-10.89, 0.0, 15.19], [-10.89, 2.1, 16.62], [-9.07, 1.05, 19.64], [-10.89, 0.0, 21.07], [-10.89, 2.1, 22.51], [-9.02, 1.23, 25.57], [-10.85, 0.09, 26.68], [-10.77, 1.76, 28.51], [-10.89, 4.18, 7.87], [-12.71, 3.13, 9.31], [-12.71, 5.23, 10.74], [-10.89, 4.19, 13.75], [-12.7, 3.14, 15.19], [-12.7, 5.24, 16.62], [-10.89, 4.19, 19.64], [-12.7, 3.14, 21.07], [-12.7, 5.24, 22.51], [-10.92, 4.06, 25.93], [-12.71, 3.03, 27.54], [-12.65, 5.48, 28.56], [-5.45, 1.04, 7.87], [-7.27, -0.01, 9.31], [-7.26, 2.09, 10.74], [-5.44, 1.05, 13.75], [-7.26, -0.0, 15.19], [-7.26, 2.1, 16.62], [-5.44, 1.05, 19.64], [-7.26, -0.0, 21.07], [-7.26, 2.1, 22.51], [-5.44, 1.07, 25.36], [-7.21, -0.07, 26.72], [-7.08, 1.81, 28.4], [-7.26, 4.18, 7.87], [-9.08, 3.13, 9.31], [-9.08, 5.23, 10.74], [-7.26, 4.19, 13.75], [-9.07, 3.14, 15.19], [-9.07, 5.24, 16.62], [-7.26, 4.19, 19.64], [-9.07, 3.14, 21.07], [-9.07, 5.24, 22.51], [-7.42, 4.06, 25.64], [-9.08, 3.23, 27.48], [-9.03, 5.69, 28.33], [-9.08, 7.33, 7.87], [-10.89, 6.27, 9.31], [-9.08, -1.06, 10.74], [-9.07, 7.33, 13.75], [-10.89, 6.29, 15.19], [-9.07, -1.05, 16.62], [-9.07, 7.33, 19.64], [-10.89, 6.29, 21.07], [-9.07, -1.05, 22.51], [-9.11, 7.31, 25.3], [-10.89, 6.37, 26.77], [-9.14, -0.97, 28.31], [-1.82, 1.04, 7.87], [-3.64, -0.01, 9.31], [-3.63, 2.09, 10.74], [-1.81, 1.05, 13.75], [-3.63, -0.0, 15.19], [-3.63, 2.1, 16.62], [-1.81, 1.05, 19.64], [-3.63, -0.0, 21.07], [-3.63, 2.1, 22.51], [-1.74, 1.03, 25.41], [-3.66, -0.04, 26.69], [-3.64, 1.95, 28.35], [-3.63, 4.18, 7.87], [-5.45, 3.13, 9.31], [-5.45, 5.23, 10.74], [-3.63, 4.19, 13.75], [-5.44, 3.14, 15.19], [-5.44, 5.24, 16.62], [-3.63, 4.19, 19.64], [-5.44, 3.14, 21.07], [-5.44, 5.24, 22.51], [-3.7, 4.11, 25.34], [-5.48, 3.15, 26.85], [-5.48, 5.28, 28.25], [-5.45, 7.33, 7.87], [-7.27, 6.27, 9.31], [-5.45, -1.06, 10.74], [-5.44, 7.33, 13.75], [-7.26, 6.29, 15.19], [-5.44, -1.05, 16.62], [-5.44, 7.33, 19.64], [-7.26, 6.29, 21.07], [-5.44, -1.05, 22.51], [-5.44, 7.35, 25.24], [-7.2, 6.32, 26.69], [-5.34, -1.09, 28.22], [-10.89, -2.1, 7.87], [-1.82, 9.42, 9.31], [-12.71, -1.06, 10.74], [-10.89, -2.1, 13.75], [0.0, 0.0, 15.19], [-12.7, -1.05, 16.62], [-10.89, -2.1, 19.64], [0.0, 0.0, 21.07], [-12.7, -1.05, 22.51], [-10.91, -2.08, 25.39], [-14.47, 6.29, 26.83], [-12.8, -1.0, 28.32], [-12.71, 1.04, 7.87], [-1.82, 3.13, 9.31], [-1.82, 5.23, 10.74], [-12.7, 1.05, 13.75], [-1.81, 3.14, 15.19], [-1.81, 5.24, 16.62], [-12.7, 1.05, 19.64], [-1.81, 3.14, 21.07], [-1.81, 5.24, 22.51], [-12.78, 1.22, 25.64], [-1.9, 3.12, 26.78], [-2.24, 5.1, 28.33], [-1.82, 7.33, 7.87], [-3.64, 6.27, 9.31], [-3.63, 8.38, 10.74], [-1.81, 7.33, 13.75], [-3.63, 6.29, 15.19], [-3.63, 8.38, 16.62], [-1.81, 7.33, 19.64], [-3.63, 6.29, 21.07], [-3.63, 8.38, 22.51], [-1.6, 7.26, 25.69], [-3.7, 6.25, 26.65], [-3.56, 8.34, 28.24], [-9.91, 2.79, 51.38], [-12.2, 3.11, 51.38], [-9.45, 6.21, 49.49], [-9.03, 3.88, 49.49], [-9.91, 2.81, 47.59], [-12.21, 3.09, 47.59], [-9.45, 6.21, 45.68], [-9.03, 3.87, 45.68], [-9.91, 2.81, 43.77], [-12.21, 3.09, 43.77], [-9.45, 6.21, 41.85], [-9.03, 3.87, 41.85], [-9.91, 2.81, 39.94], [-12.21, 3.09, 39.94], [-9.45, 6.21, 38.02], [-9.03, 3.87, 38.02], [-9.91, 2.81, 36.1], [-12.21, 3.09, 36.1], [-9.49, 6.19, 34.2], [-9.02, 3.85, 34.19], [-9.86, 2.71, 32.32], [-12.14, 3.03, 32.34], [-9.54, 5.91, 30.54], [-9.07, 3.66, 30.34], [-9.3, 3.38, 52.61], [-12.82, 2.52, 52.61], [-3.56, 4.36, 51.38], [-5.85, 4.68, 51.38], [-3.1, 7.78, 49.49], [-2.68, 5.45, 49.49], [-3.55, 4.38, 47.59], [-5.86, 4.66, 47.59], [-3.1, 7.79, 45.68], [-2.68, 5.45, 45.68], [-3.55, 4.38, 43.77], [-5.86, 4.66, 43.77], [-3.1, 7.79, 41.85], [-2.68, 5.45, 41.85], [-3.55, 4.38, 39.94], [-5.86, 4.66, 39.94], [-3.1, 7.79, 38.02], [-2.68, 5.45, 38.02], [-3.55, 4.38, 36.1], [-5.86, 4.66, 36.1], [-3.11, 7.81, 34.16], [-2.65, 5.47, 34.2], [-3.53, 4.41, 32.3], [-5.78, 4.83, 32.49], [-3.4, 7.74, 30.46], [-2.5, 5.57, 30.55], [-2.95, 4.95, 52.61], [-6.46, 4.09, 52.61], [-12.63, 5.41, 51.38], [-2.22, 8.87, 51.38], [-10.36, -0.6, 49.49], [-11.75, 6.5, 49.49], [-12.63, 5.43, 47.59], [-2.23, 8.85, 47.59], [-10.36, -0.6, 45.68], [-11.76, 6.49, 45.68], [-12.63, 5.43, 43.77], [-2.23, 8.85, 43.77], [-10.36, -0.6, 41.85], [-11.76, 6.49, 41.85], [-12.63, 5.43, 39.94], [-2.23, 8.85, 39.94], [-10.36, -0.6, 38.02], [-11.76, 6.49, 38.02], [-12.63, 5.43, 36.1], [-2.23, 8.85, 36.1], [-10.36, -0.63, 34.2], [-11.79, 6.47, 34.2], [-12.7, 5.31, 32.36], [-2.27, 8.88, 32.2], [-10.25, -0.79, 30.42], [-11.82, 6.33, 30.51], [-12.02, 6.0, 52.61], [-2.83, 8.29, 52.61], [-6.28, 6.98, 51.38], [-8.57, 7.3, 51.38], [-4.01, 0.97, 49.49], [-5.4, 8.07, 49.49], [-6.28, 7.0, 47.59], [-8.58, 7.28, 47.59], [-4.01, 0.97, 45.68], [-5.4, 8.06, 45.68], [-6.28, 7.0, 43.77], [-8.58, 7.28, 43.77], [-4.01, 0.97, 41.85], [-5.4, 8.06, 41.85], [-6.28, 7.0, 39.94], [-8.58, 7.28, 39.94], [-4.01, 0.97, 38.02], [-5.4, 8.06, 38.02], [-6.28, 7.0, 36.1], [-8.58, 7.28, 36.1], [-3.99, 1.02, 34.18], [-5.4, 8.14, 34.26], [-6.36, 7.08, 32.42], [-8.64, 7.25, 32.27], [-4.06, 1.06, 30.43], [-5.65, 8.15, 30.52], [-5.67, 7.57, 52.61], [-9.19, 6.71, 52.61], [-0.83, 1.74, 51.38], [-3.13, 2.06, 51.38], [-13.08, 2.02, 49.49], [-12.66, -0.31, 49.49], [-0.83, 1.76, 47.59], [-3.13, 2.04, 47.59], [-13.08, 2.02, 45.68], [-12.66, -0.32, 45.68], [-0.83, 1.76, 43.77], [-3.13, 2.04, 43.77], [-13.08, 2.02, 41.85], [-12.66, -0.32, 41.85], [-0.83, 1.76, 39.94], [-3.13, 2.04, 39.94], [-13.08, 2.02, 38.02], [-12.66, -0.32, 38.02], [-0.83, 1.76, 36.1], [-3.13, 2.04, 36.1], [-13.07, 1.99, 34.21], [-12.66, -0.34, 34.18], [-0.79, 1.79, 32.19], [-3.09, 2.11, 32.26], [-12.92, 2.24, 30.3], [-12.49, -0.15, 30.39], [-12.93, -0.81, 52.61], [-3.74, 1.47, 52.61], [-7.19, 0.17, 51.38], [-9.48, 0.49, 51.38], [-6.73, 3.59, 49.49], [-6.31, 1.26, 49.49], [-7.18, 0.19, 47.59], [-9.49, 0.47, 47.59], [-6.73, 3.59, 45.68], [-6.31, 1.25, 45.68], [-7.18, 0.19, 43.77], [-9.49, 0.47, 43.77], [-6.73, 3.59, 41.85], [-6.31, 1.25, 41.85], [-7.18, 0.19, 39.94], [-9.49, 0.47, 39.94], [-6.73, 3.59, 38.02], [-6.31, 1.25, 38.02], [-7.18, 0.19, 36.1], [-9.49, 0.47, 36.1], [-6.72, 3.58, 34.24], [-6.3, 1.24, 34.17], [-7.17, 0.16, 32.24], [-9.45, 0.4, 32.29], [-6.86, 3.74, 30.86], [-6.31, 1.55, 30.53], [-6.58, 0.76, 52.61], [-10.09, -0.1, 52.61]], "relaxed_positions_A": [[-9.08, 1.04, 7.87], [-10.89, -0.01, 9.31], [-10.89, 2.09, 10.74], [-9.07, 1.05, 13.75], [-10.89, 0.0, 15.19], [-10.89, 2.1, 16.62], [-9.07, 1.05, 19.64], [-10.89, 0.0, 21.07], [-10.89, 2.1, 22.51], [-9.04, 1.25, 25.65], [-10.89, 0.13, 26.76], [-10.77, 1.74, 28.61], [-10.89, 4.18, 7.87], [-12.71, 3.13, 9.31], [-12.71, 5.23, 10.74], [-10.89, 4.19, 13.75], [-12.7, 3.14, 15.19], [-12.7, 5.24, 16.62], [-10.89, 4.19, 19.64], [-12.7, 3.14, 21.07], [-12.7, 5.24, 22.51], [-10.92, 4.07, 26.01], [-12.71, 3.03, 27.61], [-12.72, 5.44, 28.65], [-5.45, 1.04, 7.87], [-7.27, -0.01, 9.31], [-7.26, 2.09, 10.74], [-5.44, 1.05, 13.75], [-7.26, 0.0, 15.19], [-7.26, 2.1, 16.62], [-5.44, 1.05, 19.64], [-7.26, 0.0, 21.07], [-7.26, 2.1, 22.51], [-5.36, 1.29, 25.55], [-7.09, -0.01, 26.59], [-7.24, 1.57, 28.5], [-7.26, 4.18, 7.87], [-9.08, 3.13, 9.31], [-9.08, 5.23, 10.74], [-7.26, 4.19, 13.75], [-9.07, 3.14, 15.19], [-9.07, 5.24, 16.62], [-7.26, 4.19, 19.64], [-9.07, 3.14, 21.07], [-9.07, 5.24, 22.51], [-7.37, 4.05, 25.89], [-9.1, 3.28, 27.63], [-9.03, 5.74, 28.39], [-9.08, 7.33, 7.87], [-10.89, 6.27, 9.31], [-9.08, -1.06, 10.74], [-9.07, 7.33, 13.75], [-10.89, 6.29, 15.19], [-9.07, -1.05, 16.62], [-9.07, 7.33, 19.64], [-10.89, 6.29, 21.07], [-9.07, -1.05, 22.51], [-9.19, 7.26, 25.37], [-10.98, 6.35, 26.85], [-9.23, -0.99, 28.41], [-1.82, 1.04, 7.87], [-3.64, -0.01, 9.31], [-3.63, 2.09, 10.74], [-1.81, 1.05, 13.75], [-3.63, 0.0, 15.19], [-3.63, 2.1, 16.62], [-1.81, 1.05, 19.64], [-3.63, 0.0, 21.07], [-3.63, 2.1, 22.51], [-1.76, 1.17, 25.43], [-3.55, -0.03, 26.78], [-3.61, 1.95, 28.53], [-3.63, 4.18, 7.87], [-5.45, 3.13, 9.31], [-5.45, 5.23, 10.74], [-3.63, 4.19, 13.75], [-5.44, 3.14, 15.19], [-5.44, 5.24, 16.62], [-3.63, 4.19, 19.64], [-5.44, 3.14, 21.07], [-5.44, 5.24, 22.51], [-3.87, 4.14, 25.59], [-5.6, 3.32, 27.49], [-5.42, 5.68, 28.36], [-5.45, 7.33, 7.87], [-7.27, 6.27, 9.31], [-5.45, -1.06, 10.74], [-5.44, 7.33, 13.75], [-7.26, 6.29, 15.19], [-5.44, -1.05, 16.62], [-5.44, 7.33, 19.64], [-7.26, 6.29, 21.07], [-5.44, -1.05, 22.51], [-5.46, 7.41, 25.23], [-7.17, 6.4, 26.71], [-5.4, -1.04, 28.17], [-10.89, -2.1, 7.87], [-1.82, 9.42, 9.31], [-12.71, -1.06, 10.74], [-10.89, -2.1, 13.75], [0.0, 0.0, 15.19], [-12.7, -1.05, 16.62], [-10.89, -2.1, 19.64], [0.0, 0.0, 21.07], [-12.7, -1.05, 22.51], [-10.92, -2.04, 25.45], [-14.56, 6.26, 26.84], [-12.85, -0.98, 28.36], [-12.71, 1.04, 7.87], [-1.82, 3.13, 9.31], [-1.82, 5.23, 10.74], [-12.7, 1.05, 13.75], [-1.81, 3.14, 15.19], [-1.81, 5.24, 16.62], [-12.7, 1.05, 19.64], [-1.81, 3.14, 21.07], [-1.81, 5.24, 22.51], [-12.81, 1.23, 25.68], [-1.97, 3.2, 26.83], [-2.27, 5.16, 28.38], [-1.82, 7.33, 7.87], [-3.64, 6.27, 9.31], [-3.63, 8.38, 10.74], [-1.81, 7.33, 13.75], [-3.63, 6.29, 15.19], [-3.63, 8.38, 16.62], [-1.81, 7.33, 19.64], [-3.63, 6.29, 21.07], [-3.63, 8.38, 22.51], [-1.58, 7.29, 25.67], [-3.66, 6.39, 26.66], [-3.54, 8.41, 28.31], [-9.88, 2.71, 51.4], [-12.18, 3.02, 51.4], [-9.42, 6.12, 49.51], [-9.0, 3.79, 49.52], [-9.88, 2.72, 47.61], [-12.18, 3.0, 47.61], [-9.42, 6.13, 45.7], [-9.01, 3.79, 45.7], [-9.88, 2.72, 43.79], [-12.18, 3.0, 43.79], [-9.42, 6.13, 41.87], [-9.01, 3.79, 41.87], [-9.88, 2.72, 39.96], [-12.18, 3.0, 39.96], [-9.42, 6.13, 38.04], [-9.01, 3.79, 38.04], [-9.88, 2.72, 36.13], [-12.18, 3.0, 36.13], [-9.45, 6.1, 34.22], [-8.98, 3.76, 34.21], [-9.79, 2.65, 32.31], [-12.08, 2.95, 32.36], [-9.49, 5.83, 30.58], [-8.91, 3.62, 30.39], [-9.27, 3.29, 52.63], [-12.79, 2.44, 52.63], [-3.53, 4.28, 51.4], [-5.82, 4.59, 51.4], [-3.07, 7.7, 49.51], [-2.65, 5.36, 49.52], [-3.53, 4.29, 47.61], [-5.83, 4.58, 47.61], [-3.07, 7.7, 45.7], [-2.65, 5.36, 45.7], [-3.53, 4.29, 43.79], [-5.83, 4.57, 43.79], [-3.07, 7.7, 41.87], [-2.65, 5.36, 41.87], [-3.53, 4.29, 39.96], [-5.83, 4.57, 39.96], [-3.07, 7.7, 38.04], [-2.65, 5.36, 38.04], [-3.53, 4.29, 36.13], [-5.83, 4.57, 36.13], [-3.09, 7.73, 34.2], [-2.64, 5.39, 34.2], [-3.55, 4.32, 32.31], [-5.83, 4.67, 32.3], [-3.36, 7.7, 30.57], [-2.49, 5.54, 30.63], [-2.92, 4.87, 52.63], [-6.44, 4.01, 52.63], [-12.6, 5.32, 51.4], [-2.19, 8.78, 51.4], [-10.33, -0.69, 49.51], [-11.73, 6.41, 49.52], [-12.6, 5.34, 47.61], [-2.2, 8.77, 47.61], [-10.33, -0.68, 45.7], [-11.73, 6.41, 45.7], [-12.6, 5.34, 43.79], [-2.2, 8.76, 43.79], [-10.33, -0.68, 41.87], [-11.73, 6.41, 41.87], [-12.6, 5.34, 39.96], [-2.2, 8.76, 39.96], [-10.33, -0.68, 38.04], [-11.73, 6.41, 38.04], [-12.6, 5.34, 36.13], [-2.2, 8.76, 36.13], [-10.35, -0.71, 34.21], [-11.74, 6.4, 34.23], [-12.66, 5.23, 32.42], [-2.23, 8.81, 32.27], [-10.26, -0.88, 30.45], [-11.79, 6.24, 30.55], [-11.99, 5.91, 52.63], [-2.81, 8.2, 52.63], [-6.25, 6.9, 51.4], [-8.55, 7.21, 51.4], [-3.98, 0.89, 49.51], [-5.37, 7.98, 49.52], [-6.25, 6.91, 47.61], [-8.55, 7.2, 47.61], [-3.98, 0.89, 45.7], [-5.38, 7.98, 45.7], [-6.25, 6.91, 43.79], [-8.55, 7.19, 43.79], [-3.98, 0.89, 41.87], [-5.38, 7.98, 41.87], [-6.25, 6.91, 39.96], [-8.55, 7.19, 39.96], [-3.98, 0.89, 38.04], [-5.38, 7.98, 38.04], [-6.25, 6.91, 36.13], [-8.55, 7.19, 36.13], [-3.97, 0.91, 34.2], [-5.39, 8.02, 34.26], [-6.31, 6.95, 32.41], [-8.59, 7.18, 32.31], [-4.07, 0.87, 30.49], [-5.62, 7.96, 30.47], [-5.64, 7.48, 52.63], [-9.16, 6.63, 52.63], [-0.81, 1.66, 51.4], [-3.1, 1.97, 51.4], [-13.05, 1.93, 49.51], [-12.63, -0.4, 49.52], [-0.8, 1.67, 47.61], [-3.11, 1.96, 47.61], [-13.05, 1.94, 45.7], [-12.63, -0.4, 45.7], [-0.8, 1.67, 43.79], [-3.11, 1.95, 43.79], [-13.05, 1.94, 41.87], [-12.63, -0.4, 41.87], [-0.8, 1.67, 39.96], [-3.11, 1.95, 39.96], [-13.05, 1.94, 38.04], [-12.63, -0.4, 38.04], [-0.8, 1.67, 36.13], [-3.11, 1.95, 36.13], [-13.05, 1.92, 34.22], [-12.65, -0.41, 34.19], [-0.79, 1.72, 32.22], [-3.1, 2.02, 32.29], [-12.91, 2.18, 30.34], [-12.5, -0.2, 30.41], [-12.9, -0.9, 52.63], [-3.71, 1.39, 52.63], [-7.16, 0.09, 51.4], [-9.45, 0.4, 51.4], [-6.7, 3.51, 49.51], [-6.28, 1.17, 49.52], [-7.16, 0.1, 47.61], [-9.46, 0.39, 47.61], [-6.7, 3.51, 45.7], [-6.28, 1.17, 45.7], [-7.16, 0.1, 43.79], [-9.46, 0.38, 43.79], [-6.7, 3.51, 41.87], [-6.28, 1.17, 41.87], [-7.16, 0.1, 39.96], [-9.46, 0.38, 39.96], [-6.7, 3.51, 38.04], [-6.28, 1.17, 38.04], [-7.16, 0.1, 36.13], [-9.46, 0.38, 36.13], [-6.68, 3.53, 34.19], [-6.27, 1.18, 34.2], [-7.15, 0.08, 32.3], [-9.43, 0.33, 32.31], [-6.56, 3.71, 30.31], [-6.33, 1.44, 30.57], [-6.55, 0.67, 52.63], [-10.07, -0.18, 52.63]], "largest_force_eV_per_A": 0.104}, "notes_on_the_results": {"warnings": ["Alone, the slab of Si has states deep in its gap, as a face that isn't fully reconstructed does. Its bare levels, the dipole and the work may therefore be far from a real surface's, and so may the line-up where the crystals hardly bond."]}, "run_times": ["structure search with the learned potential PET-MAD and D3 (288 atoms): 674 s on 16 vCPUs (AMD EPYC).", "r²SCAN+rVV10 potentials and edges of a bulk crystal in our DFT code, 2 runs (2 to 3 atoms): 5 s each on 16 vCPUs (AMD EPYC, Intel Xeon).", "HSE06 band edges of a bulk crystal in our DFT code, 2 runs (2 to 3 atoms): 6 to 8 s each on 16 vCPUs (AMD EPYC, Intel Xeon).", "r²SCAN+rVV10 relaxation of a slab in our DFT code, 3 runs (132 to 288 atoms): 57 to 2,671 s each on 16 vCPUs (AMD EPYC, Intel Xeon).", "r²SCAN+rVV10 single point of a slab in our DFT code, 3 runs (132 to 288 atoms): 34 to 224 s each on 16 vCPUs (AMD EPYC)."]}